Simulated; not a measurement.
{"formula": "InAsO4", "space_group": "Pnma", "property": "effective masses", "method": {"name": "r²SCAN without spin–orbit coupling or phonons, as the bare bands' conductivity masses, averaged over each edge's carriers at 300 K", "program": "The DFT code and BoltzTraP2 26.3.1", "known_error": "We have no test on bands as narrow as its holes', whose masses depend strongly on the functional, and whose real carriers often hop as small polarons, while in our tests the electrons' masses of 12 semiconductors were 8% off HSE06's."}, "notes": ["A carrier's mass is the harmonic mean over directions.", "The distance to the next band is the least at one k-point, among the states within 0.1 eV of the edge.", "Coordinates of k are in the reciprocal axes of the conventional cell.", "The remaining notes are on the crystal's structure and ground state.", "The gap in r²SCAN is typically 20 to 30% too narrow, by our tests."], "caution": "Some of these results are doubtful; see the notes after them.", "values": {"electron_mass_mₑ": 0.34, "electron_masses_by_direction_mₑ": {"along a": 0.31, "along c": 0.34, "along b": 0.37}, "electron_density_of_states_mass_mₑ": 0.33, "effective_density_of_conduction_states_at_300_K_per_cm3": 4.8e+18, "conduction_bottom_at": "Γ", "distance_to_the_next_conduction_band_eV": 2.21, "hole_mass_mₑ": 3.0, "hole_masses_by_direction_mₑ": {"along c": 2.2, "along b": 3.4, "along a": 4.3}, "hole_density_of_states_mass_mₑ": 8.1, "effective_density_of_valence_states_at_300_K_per_cm3": 5.8e+20, "valence_top_at": "zone-boundary point k = (0, 0.5, 0)", "distance_to_the_next_valence_band_eV": 0.0}, "structure": {"cell": {"a": 9.323, "b": 6.962, "c": 4.95}, "sites": [["In", "4a", 0, 0, 0], ["As", "4c", 0.1797, 0.25, 0.4796], ["O", "4c", 0.1193, 0.25, 0.8051], ["O", "4c", 0.3628, 0.25, 0.44], ["O", "8d", 0.1269, 0.0441, 0.3382]], "relaxed_in": "r²SCAN", "starting_structure": "a guess, made by putting other elements into another crystal's structure, and relaxing or resizing it with learned potentials"}, "ground_state": {"method": "r²SCAN", "program": "dft", "energy_above_hull_meV_per_atom": 7, "magnetic_order": "none"}, "notes_on_the_results": {"notes": ["Two bands meet at the valence top.", "HSE06 puts the valence top at zone-boundary point k = (0.5, 0, 0.5), so the holes' masses may differ from these.", "The remaining notes are on the crystal's structure and ground state.", "The crystal lies 7 meV per atom above another structure of this formula, one from our own calculations in space group Pbcn."]}, "run_times": {"this_property": ["r²SCAN single point with band energies, 6 runs (24 atoms, 36 k-points): from 13 s (bands at 40 k-points) to 33 s (bands at 320 k-points) on 16 vCPUs (AMD EPYC), summing to 2.3 min.", "r²SCAN single point with band energies (24 atoms, 36 k-points, bands at 1 k-point): 13 s on 4 vCPUs (AMD EPYC).", "BoltzTraP2, band interpolation and Boltzmann transport (24 atoms, 9 bands, 591 irreducible k-points): 18 s on 4 vCPUs (AMD EPYC).", "Together these used 39 vCPU-minutes."]}}